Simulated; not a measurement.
{"material": "amorphous Si₆₄Al₃₆ oxynitride with 13% N", "family": "silicate, aluminate and oxynitride glasses", "design": {"Al": 36, "Mg": 0, "Sr": 0, "La": 0, "Y": 0, "Sc": 0, "Ta": 0, "Ti": 0, "nitrogen": 13}, "nominal_atomic_percent": {"Si": 23.63, "Al": 13.29, "O": 54.88, "N": 8.2}, "method": "One small cell of this glass, which a learned potential quenched from the melt. r²SCAN in the DFT code relaxed the atoms without spin, in a cell whose volume the potential had set, and HSE06 was run on the result. A gap lies between a cell's highest filled and lowest empty levels at Γ, so tail and defect states count. The formation energy is from the elements' crystals and O₂ and N₂ molecules, with no correction. The quench is many orders of magnitude faster than any real melt's, and the glass has no hydrogen or pores, so a deposited film may be denser or lighter. This composition may crystallise, unmix or lose nitrogen when it is really melted.", "check_against_measurements": "None of these values has been checked against measurements.", "atoms_in_the_cell": {"Al": 11, "N": 7, "O": 44, "Si": 19}, "shows_crystalline_order": false, "formation_energy_ev_per_atom": -2.661, "r2scan_gap_ev": 3.768, "hse06_gap_ev": 4.704, "relaxation": {"converged": true, "steps": 8, "energy_change_ev": -0.106, "largest_force_left_ev_per_angstrom": 0.025}, "structure_from_the_learned_potential": {"cubic_cell_side_angstrom": 10.234, "positions_angstrom": {"Al": [[7.807, 9.741, 7.346], [6.466, 6.946, 6.569], [2.874, 5.298, 9.947], [5.017, 10.188, 9.347], [2.788, 8.111, 9.404], [0.442, 2.771, 10.046], [9.383, 6.823, 7.199], [7.379, 9.857, 0.239], [8.182, 1.235, 5.244], [8.757, 5.857, 4.635], [5.961, 6.51, 3.647]], "N": [[1.416, 1.515, 0.89], [5.828, 8.671, 0.396], [5.277, 6.318, 5.36], [0.806, 1.438, 8.679], [8.396, 2.789, 4.313], [9.146, 4.014, 0.071], [6.573, 8.22, 3.317]], "O": [[10.099, 4.793, 4.613], [1.949, 6.593, 8.861], [1.72, 0.258, 6.517], [7.332, 5.244, 3.705], [2.461, 5.686, 1.362], [3.309, 9.058, 4.987], [0.679, 7.248, 6.488], [9.747, 5.444, 8.106], [3.299, 2.396, 2.877], [4.406, 0.051, 7.253], [4.778, 6.251, 2.417], [7.258, 8.572, 6.044], [0.727, 2.586, 3.312], [3.197, 9.872, 9.651], [8.962, 9.273, 0.398], [2.897, 8.298, 7.468], [3.813, 3.925, 5.032], [4.352, 1.437, 5.157], [4.478, 9.859, 2.694], [4.112, 6.911, 9.849], [6.163, 7.253, 8.262], [7.204, 3.652, 1.74], [9.962, 6.78, 0.053], [9.046, 8.319, 8.212], [4.889, 1.604, 9.791], [1.954, 0.215, 3.223], [0.341, 2.462, 5.947], [4.027, 4.129, 9.424], [6.612, 3.549, 9.369], [2.704, 8.037, 2.498], [8.973, 7.513, 4.232], [5.806, 2.973, 3.715], [8.399, 10.116, 4.243], [1.076, 9.008, 9.697], [9.18, 0.564, 6.762], [6.855, 10.181, 8.784], [8.05, 6.145, 6.267], [1.286, 4.351, 9.75], [6.831, 0.301, 1.732], [6.763, 0.939, 6.301], [6.801, 5.897, 0.228], [2.941, 5.699, 6.649], [5.07, 2.657, 7.443], [2.795, 6.048, 4.085]], "Si": [[10.071, 3.196, 4.531], [4.282, 2.71, 4.114], [5.786, 7.073, 9.845], [0.475, 1.22, 7.016], [7.235, 3.592, 3.337], [7.848, 8.639, 4.367], [3.797, 5.525, 5.268], [5.209, 1.357, 6.526], [3.107, 9.338, 3.372], [1.658, 0.443, 9.816], [5.894, 9.265, 2.142], [10.093, 5.245, 9.643], [3.056, 9.617, 6.462], [2.021, 6.848, 7.222], [3.172, 6.454, 2.558], [5.105, 3.012, 9.069], [1.844, 1.693, 2.54], [9.791, 8.288, 9.727], [7.465, 4.317, 0.278]]}}, "structure_relaxed_by_dft": {"cubic_cell_side_angstrom": 10.234, "positions_angstrom": {"Al": [[7.81, 9.723, 7.362], [6.456, 6.93, 6.569], [2.866, 5.287, 9.961], [5.019, 10.195, 9.399], [2.781, 8.107, 9.392], [0.426, 2.786, 10.056], [9.382, 6.829, 7.189], [7.381, 9.831, 0.253], [8.148, 1.235, 5.216], [8.779, 5.851, 4.643], [5.974, 6.514, 3.622]], "N": [[1.425, 1.537, 0.895], [5.849, 8.669, 0.41], [5.279, 6.321, 5.332], [0.778, 1.437, 8.685], [8.417, 2.786, 4.304], [9.131, 4.022, 0.049], [6.608, 8.22, 3.306]], "O": [[10.131, 4.791, 4.632], [1.951, 6.588, 8.854], [1.705, 0.23, 6.531], [7.363, 5.251, 3.689], [2.446, 5.684, 1.372], [3.318, 9.042, 4.974], [0.684, 7.263, 6.488], [9.795, 5.45, 8.084], [3.32, 2.421, 2.85], [4.391, 0.053, 7.231], [4.77, 6.262, 2.42], [7.282, 8.564, 6.053], [0.756, 2.601, 3.322], [3.201, 9.864, 9.66], [8.98, 9.297, 0.408], [2.896, 8.281, 7.463], [3.778, 3.937, 5.026], [4.338, 1.459, 5.142], [4.488, 9.847, 2.693], [4.098, 6.922, 9.864], [6.147, 7.246, 8.266], [7.189, 3.631, 1.734], [9.938, 6.775, 0.054], [9.041, 8.312, 8.225], [4.847, 1.606, 9.814], [1.971, 0.23, 3.225], [0.36, 2.446, 5.944], [4.035, 4.143, 9.421], [6.613, 3.499, 9.374], [2.698, 8.04, 2.491], [9.004, 7.511, 4.258], [5.811, 3.012, 3.746], [8.412, 10.121, 4.219], [1.083, 8.998, 9.711], [9.161, 0.57, 6.753], [6.864, 10.197, 8.8], [8.05, 6.13, 6.274], [1.276, 4.352, 9.753], [6.832, 0.311, 1.731], [6.733, 0.932, 6.264], [6.77, 5.871, 0.211], [2.953, 5.705, 6.651], [5.063, 2.644, 7.452], [2.786, 6.064, 4.083]], "Si": [[10.085, 3.196, 4.537], [4.277, 2.736, 4.109], [5.772, 7.072, 9.852], [0.468, 1.209, 7.012], [7.249, 3.602, 3.34], [7.872, 8.641, 4.362], [3.787, 5.541, 5.257], [5.187, 1.362, 6.511], [3.109, 9.336, 3.362], [1.648, 0.451, 9.828], [5.913, 9.269, 2.158], [10.087, 5.249, 9.625], [3.051, 9.596, 6.453], [2.009, 6.829, 7.223], [3.167, 6.457, 2.558], [5.095, 3.008, 9.073], [1.866, 1.708, 2.549], [9.782, 8.288, 9.741], [7.444, 4.297, 0.276]]}}, "run_times": ["a learned potential's quench at 7 K/ps in LAMMPS, 4 melts to a run, 4 runs (398 to 401 atoms): 4,184 to 5,324 s each on 4 vCPUs (AMD EPYC).", "a learned potential's quench of 6 small cells in LAMMPS (81 atoms): 309 s on 4 vCPUs (AMD EPYC).", "r²SCAN relaxation, 6 runs (79 to 81 atoms): 14 to 48 s each on 16 vCPUs (AMD EPYC, Intel Xeon).", "r²SCAN single point, 6 runs (79 to 81 atoms): 6 to 17 s each on 16 vCPUs (AMD EPYC, Intel Xeon).", "HSE06 single point, 6 runs (79 to 81 atoms): 16 to 50 s each on 16 vCPUs (AMD EPYC, Intel Xeon)."]}